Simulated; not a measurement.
{"material": "R-3m Ba₃P₂O₈(0001) on Fm-3m BaO(100)", "family": "junctions of semiconductors and insulators", "design": {"substrate": "BaO", "film": "Ba3P2O8", "fit": 1}, "method": "One abrupt interface between two stoichiometric slabs in vacuum, at 0 K, with the film strained to the substrate. Indices are on the axes of each space group's standard setting. Each crystal was relaxed beforehand in r²SCAN+rVV10 in VASP. The learned potential PET-MAD ranked its faces and endings, and with D3 chose the arrangement, and but for magnetic metals and some other magnets set the film's thinning and inner displacements and each slab's far face, which DFT holds as they are. r²SCAN+rVV10 in our DFT code (PAW, 480 eV, dipole correction) relaxed up to 6 Å on each side of the interface, and the same atoms of each slab alone, for up to three pairs of endings. The values are those of the pair with the highest work of separation less the cost of its two cuts, which is the potential's less what the bare slabs gain in DFT. Band edges are those of the unstrained bulk crystals in HSE06, plus any spin–orbit shift from r²SCAN in VASP, lined up by the atoms' potentials in each slab's middle, and followed to the interface along any field there.", "check_against_measurements": {"summary": "The valence offsets were compared with published measurements on 103 pairs, whatever face was measured, and the conduction offsets on 40, many of them derived from measured gaps. They were 0.91 and 0.93 eV off (root mean square). Half of the valence offsets were within 0.38 eV, but 19 missed by over 1 eV, and the worst by 3.9 eV. Sorted afterwards, those with a face that is said to be made neutral by a partly filled plane, or with a warning of a field, did no better than predicting no change, and those with a gap of over 6 eV were about 1.2 eV off. The work and the dipole are unchecked. About a fifth of the library was added after this comparison: most of its magnets, ordered alloys and semimetals, every crystal of over 24 atoms, and those with Pr, Nd or a noble gas.", "properties": {"valence offset": {"bar": "missed, with a mean error in a change of 0.92 eV, against a bar of 0.35 and 1.76 for predicting no change", "least_change_taken_as_resolved": "0.95 eV"}, "conduction offset": {"bar": "missed, with a mean error in a change of 0.70 eV, against a bar of 0.35 and 1.42 for predicting no change", "least_change_taken_as_resolved": "0.95 eV"}}}, "known_limit": "Our DFT code often warns that a k-mesh, which is shifted off Γ, lacks the crystal's symmetry. For 107 bulk crystals with that warning, the HSE06 gaps were within 0.1 eV of VASP's. Its effect on the slabs is untested.", "warnings": ["Nothing tests how far the two crystals would react in time, or whether this interface could be grown. Other faces, endings or oxygen contents can give very different values."], "substrate": {"formula": "BaO", "space_group": "Fm-3m", "lattice_lengths_A": [5.516, 5.516, 5.516], "face": "(100)", "cells_in_the_ending": 1, "outer_planes_before_relaxing": "BaO, BaO at 2.8 Å", "on_the_relaxed_bare_face": "each element's outermost atom lies at a depth of 0.0 Å for Ba and 0.1 Å for O", "hse06_gap_eV": 3.23, "r2scan_rvv10_gap_without_spin_orbit_coupling_eV": 2.27, "spin_orbit_coupling_included": true, "bare_ionisation_energy_eV": 4.07, "bare_electron_affinity_eV": 0.84}, "film": {"formula": "Ba3P2O8", "space_group": "R-3m", "lattice_lengths_A": [5.575, 5.575, 20.902], "face": "(0001)", "cells_in_the_ending": 1, "outer_planes_before_relaxing": "Ba, O₃ at 0.5 Å, P at 1.1 Å, BaO₂ at 2.6 Å", "on_the_relaxed_bare_face": "each element's outermost atom lies at a depth of 0.0 Å for Ba, 0.4 Å for O and 1.0 Å for P", "note": "The lattice lengths are the unstrained crystal's, and the bare levels the strained film's.", "hse06_gap_eV": 7.06, "r2scan_rvv10_gap_without_spin_orbit_coupling_eV": 5.98, "spin_orbit_coupling_included": true, "bare_ionisation_energy_eV": 5.03, "bare_electron_affinity_eV": -2.03}, "fit": "3 cells of Ba₃P₂O₈(0001) on 5 of BaO(100), with [1-210] along [001], in 76.1 Å² and 187 atoms; the film is strained by −1.1% and −4.8% in the plane and +2.6% along its normal", "values": {"valence_offset_eV": -1.62, "conduction_offset_eV": 2.21, "work_of_separation_J_per_m2": 0.45, "shortest_distance_across_A": 2.61, "interface_dipole_eV": -0.66, "alignment": "straddling (type I), with the lower conduction edge in BaO and the higher valence edge in BaO"}, "standard_errors": {}, "definitions": {"valence_offset_eV": "The film's valence edge less the substrate's.", "conduction_offset_eV": "The film's conduction edge less the substrate's.", "work_of_separation_J_per_m2": "The energy to part the interface into two relaxed slabs, with the film still strained.", "shortest_distance_across_A": "The shortest distance between an atom of the substrate and one of the film.", "interface_dipole_eV": "How far joining raises the film's levels against the substrate's, from where a common vacuum level puts them."}, "search": ["the learned potential PET-MAD, with D3's dispersion, relaxed 32 placings, and has a work of separation of 0.50 J/m² for this one", "BaO ends, before relaxing and in one cell of its face, in BaO, BaO at 2.8 Å", "Ba₃P₂O₈ ends, before relaxing and in one cell of its face, in Ba, O₃ at 0.5 Å, P at 1.1 Å, BaO₂ at 2.6 Å"], "other_endings": [], "bonding": "shortest distance across 2.61 Å (Ba–O, the film's atom first); contacts within 1.17 times their covalent radii and 0.7 Å of both atoms' shortest: Ba–O 3.9 per nm² at 2.61–3.17 Å, O–Ba 6.6 per nm² at 2.93–3.28 Å, Ba–Ba 2.6 per nm² at 3.35–3.38 Å, P–Ba 1.3 per nm² at 3.63 Å", "structure": {"cell_A": [[3.901, 3.901, 0.0], [-11.702, 7.801, 0.0], [0.0, 0.0, 53.76]], "symbols": "Ba O Ba O Ba O Ba O Ba O Ba O Ba O Ba O Ba O Ba O Ba O Ba O Ba O Ba O Ba O Ba O Ba O Ba O Ba O Ba O Ba O Ba O Ba O Ba O Ba O Ba O Ba O Ba O Ba O Ba O Ba O Ba O Ba O Ba O Ba O Ba O O O P O Ba O P O O O Ba Ba O O O P O Ba O P O O O Ba Ba O O O P O Ba O P O O O Ba Ba O O O P O Ba O P O O O Ba Ba O O O P O Ba O P O O O Ba Ba O O O P O Ba O P O O O Ba Ba O O O P O Ba O P O O O Ba Ba O O O P O Ba O P O O O Ba Ba O O O P O Ba O P O O O Ba", "substrate_atoms": 70, "positions_from_the_learned_potential_A": [[-7.8, 11.7, 7.46], [-5.86, 9.74, 7.6], [-5.85, 9.76, 10.19], [3.89, 3.9, 10.13], [3.9, 3.9, 12.97], [-5.85, 9.75, 12.97], [-5.85, 9.75, 15.73], [3.9, 3.9, 15.73], [3.9, 3.9, 18.49], [-5.85, 9.75, 18.49], [-5.88, 9.78, 21.5], [-7.76, 11.67, 21.21], [-7.71, 7.7, 24.28], [-5.84, 9.78, 24.22], [-3.9, 7.8, 7.46], [-1.96, 5.84, 7.6], [-1.95, 5.85, 10.19], [-3.91, 7.81, 10.13], [-3.9, 7.8, 12.97], [-1.95, 5.85, 12.97], [-1.95, 5.85, 15.73], [-3.9, 7.8, 15.73], [-3.9, 7.8, 18.49], [-1.95, 5.85, 18.49], [-2.04, 5.94, 21.13], [-3.94, 7.84, 21.29], [-3.77, 3.77, 23.75], [-1.98, 5.98, 23.7], [-7.8, 7.8, 7.46], [-5.86, 5.84, 7.6], [-5.85, 5.85, 10.19], [-7.81, 7.81, 10.13], [-7.8, 7.8, 12.97], [-5.85, 5.85, 12.97], [-5.85, 5.85, 15.73], [-7.8, 7.8, 15.73], [-7.8, 7.8, 18.49], [-5.85, 5.85, 18.49], [-5.89, 5.89, 21.38], [-7.79, 7.79, 21.63], [-3.75, 7.65, 24.31], [-5.7, 5.73, 24.11], [-0.0, 3.9, 7.46], [-9.76, 9.74, 7.6], [1.95, 1.95, 10.19], [-0.01, 3.9, 10.13], [-0.0, 3.9, 12.97], [1.95, 1.95, 12.97], [1.95, 1.95, 15.73], [-0.0, 3.9, 15.73], [-0.0, 3.9, 18.49], [1.95, 1.95, 18.49], [-9.7, 9.69, 21.47], [-0.01, 3.92, 21.18], [-0.26, 0.23, 24.57], [1.71, 2.29, 24.08], [-3.9, 3.9, 7.46], [-1.96, 1.94, 7.6], [-1.95, 1.95, 10.19], [-3.91, 3.9, 10.13], [-3.9, 3.9, 12.97], [-1.95, 1.95, 12.97], [-1.95, 1.95, 15.73], [-3.9, 3.9, 15.73], [-3.9, 3.9, 18.49], [-1.95, 1.95, 18.49], [-1.83, 1.83, 21.13], [-3.89, 3.91, 21.24], [-0.14, 4.04, 23.65], [-1.89, 1.96, 23.71], [-6.79, 6.76, 46.3], [-7.58, 9.32, 45.8], [-9.35, 7.56, 45.81], [1.71, 2.16, 45.86], [-8.99, 8.96, 45.27], [-9.02, 8.98, 43.73], [-5.94, 9.82, 43.73], [-6.79, 6.76, 43.67], [-6.81, 6.78, 42.14], [-8.21, 6.41, 41.61], [-6.44, 8.19, 41.61], [-7.1, 10.97, 41.57], [-8.99, 8.96, 41.03], [-5.95, 9.83, 39.27], [-10.63, 8.47, 38.69], [-8.5, 10.6, 38.69], [-7.84, 7.82, 38.73], [-6.83, 6.8, 38.16], [-0.35, 0.31, 36.62], [-8.99, 8.96, 36.58], [-5.93, 9.8, 36.53], [-5.94, 9.82, 34.99], [-7.35, 9.44, 34.46], [-9.48, 7.32, 34.47], [-4.93, 8.8, 34.42], [-0.32, 0.29, 33.89], [-8.99, 8.96, 32.12], [-8.48, 6.32, 31.57], [-6.35, 8.45, 31.56], [-7.0, 10.87, 31.59], [-5.98, 9.85, 31.04], [-5.99, 9.86, 29.51], [-0.35, 0.32, 29.4], [-8.93, 8.89, 29.31], [-8.99, 8.96, 27.78], [-10.41, 8.6, 27.28], [-8.63, 10.38, 27.29], [-8.0, 7.98, 27.13], [-5.98, 9.85, 26.84], [-1.59, 5.46, 46.3], [-2.38, 8.02, 45.8], [-4.15, 6.26, 45.81], [-4.79, 8.66, 45.86], [-3.79, 7.66, 45.27], [-3.82, 7.68, 43.73], [-4.64, 4.62, 43.73], [-1.59, 5.46, 43.67], [-1.61, 5.48, 42.14], [-3.01, 5.11, 41.61], [-1.24, 6.89, 41.61], [-5.8, 5.77, 41.57], [-3.79, 7.66, 41.03], [-4.65, 4.63, 39.27], [-5.43, 7.17, 38.69], [-7.2, 5.4, 38.69], [-2.64, 6.52, 38.73], [-1.63, 5.5, 38.16], [-6.85, 6.82, 36.62], [-3.79, 7.66, 36.58], [-4.63, 4.6, 36.53], [-4.64, 4.62, 34.99], [-6.05, 4.24, 34.46], [-4.28, 6.02, 34.47], [-3.63, 3.6, 34.42], [-6.82, 6.79, 33.89], [-3.79, 7.66, 32.12], [-3.27, 5.01, 31.51], [-1.14, 7.14, 31.5], [-5.69, 5.66, 31.56], [-4.68, 4.65, 30.99], [-4.7, 4.68, 29.45], [-6.88, 6.84, 29.42], [-3.76, 7.64, 29.4], [-3.82, 7.69, 27.87], [-5.22, 7.33, 27.34], [-7.36, 5.19, 27.33], [-2.83, 6.7, 27.22], [-4.76, 4.72, 26.86], [-0.29, 0.26, 46.3], [-1.08, 2.82, 45.8], [1.05, 4.96, 45.81], [-3.49, 3.46, 45.86], [-2.49, 2.46, 45.27], [-2.52, 2.48, 43.73], [0.56, 3.32, 43.73], [-0.29, 0.26, 43.67], [-0.31, 0.28, 42.14], [2.19, 3.81, 41.61], [0.06, 1.69, 41.61], [-0.6, 4.47, 41.57], [-2.49, 2.46, 41.03], [0.55, 3.32, 39.27], [-0.23, 5.87, 38.69], [-2.0, 4.1, 38.69], [-1.34, 1.32, 38.73], [-0.33, 0.3, 38.16], [-1.65, 5.52, 36.62], [-2.49, 2.46, 36.58], [0.57, 3.3, 36.53], [0.56, 3.32, 34.99], [-0.84, 2.94, 34.46], [0.92, 4.72, 34.47], [1.57, 2.3, 34.42], [-1.62, 5.49, 33.89], [-2.49, 2.46, 32.12], [1.93, 3.72, 31.54], [0.16, 1.94, 31.53], [-0.49, 4.36, 31.55], [0.53, 3.34, 31.01], [0.53, 3.34, 29.47], [-1.63, 5.49, 29.35], [-2.46, 2.44, 29.28], [-2.5, 2.47, 27.74], [0.0, 6.0, 27.21], [-2.13, 3.86, 27.2], [-1.48, 1.44, 27.17], [0.54, 3.33, 26.88]], "relaxed_positions_A": [[-7.8, 11.7, 7.46], [-5.86, 9.74, 7.6], [-5.85, 9.76, 10.19], [3.89, 3.9, 10.13], [3.9, 3.9, 12.97], [-5.85, 9.75, 12.97], [-5.85, 9.75, 15.73], [3.9, 3.9, 15.73], [3.9, 3.9, 18.49], [-5.85, 9.75, 18.49], [-5.88, 9.78, 21.47], [-7.76, 11.67, 21.25], [-7.69, 7.68, 24.26], [-5.85, 9.77, 24.22], [-3.9, 7.8, 7.46], [-1.96, 5.84, 7.6], [-1.95, 5.85, 10.19], [-3.91, 7.81, 10.13], [-3.9, 7.8, 12.97], [-1.95, 5.85, 12.97], [-1.95, 5.85, 15.73], [-3.9, 7.8, 15.73], [-3.9, 7.8, 18.49], [-1.95, 5.85, 18.49], [-2.04, 5.94, 21.12], [-3.94, 7.84, 21.34], [-3.77, 3.78, 23.75], [-1.98, 5.97, 23.68], [-7.8, 7.8, 7.46], [-5.86, 5.84, 7.6], [-5.85, 5.85, 10.19], [-7.81, 7.81, 10.13], [-7.8, 7.8, 12.97], [-5.85, 5.85, 12.97], [-5.85, 5.85, 15.73], [-7.8, 7.8, 15.73], [-7.8, 7.8, 18.49], [-5.85, 5.85, 18.49], [-5.88, 5.88, 21.36], [-7.78, 7.78, 21.62], [-3.76, 7.67, 24.25], [-5.7, 5.72, 24.1], [-0.0, 3.9, 7.46], [-9.76, 9.74, 7.6], [1.95, 1.95, 10.19], [-0.01, 3.9, 10.13], [0.0, 3.9, 12.97], [1.95, 1.95, 12.97], [1.95, 1.95, 15.73], [0.0, 3.9, 15.73], [0.0, 3.9, 18.49], [1.95, 1.95, 18.49], [-9.7, 9.7, 21.46], [-0.01, 3.91, 21.18], [-0.24, 0.22, 24.52], [1.68, 2.28, 24.09], [-3.9, 3.9, 7.46], [-1.96, 1.94, 7.6], [-1.95, 1.95, 10.19], [-3.91, 3.9, 10.13], [-3.9, 3.9, 12.97], [-1.95, 1.95, 12.97], [-1.95, 1.95, 15.73], [-3.9, 3.9, 15.73], [-3.9, 3.9, 18.49], [-1.95, 1.95, 18.49], [-1.84, 1.84, 21.12], [-3.89, 3.9, 21.25], [-0.15, 4.05, 23.66], [-1.91, 1.95, 23.71], [-6.79, 6.76, 46.29], [-7.58, 9.32, 45.78], [-9.35, 7.56, 45.79], [1.71, 2.16, 45.85], [-8.99, 8.96, 45.26], [-9.02, 8.98, 43.72], [-5.94, 9.82, 43.72], [-6.79, 6.76, 43.66], [-6.81, 6.78, 42.12], [-8.21, 6.41, 41.59], [-6.44, 8.19, 41.6], [-7.1, 10.97, 41.55], [-8.99, 8.96, 41.02], [-5.95, 9.83, 39.25], [-10.63, 8.47, 38.67], [-8.5, 10.6, 38.68], [-7.84, 7.82, 38.71], [-6.83, 6.8, 38.14], [-0.35, 0.31, 36.61], [-8.99, 8.96, 36.56], [-5.93, 9.8, 36.51], [-5.94, 9.82, 34.98], [-7.35, 9.45, 34.45], [-9.48, 7.32, 34.45], [-4.93, 8.8, 34.41], [-0.32, 0.29, 33.87], [-8.99, 8.96, 32.1], [-8.47, 6.32, 31.57], [-6.35, 8.44, 31.57], [-7.0, 10.87, 31.59], [-5.98, 9.85, 31.04], [-5.99, 9.86, 29.51], [-0.35, 0.32, 29.39], [-8.94, 8.9, 29.33], [-8.99, 8.97, 27.8], [-10.41, 8.6, 27.29], [-8.63, 10.38, 27.3], [-8.0, 7.97, 27.15], [-5.98, 9.86, 26.82], [-1.59, 5.46, 46.29], [-2.38, 8.02, 45.78], [-4.15, 6.26, 45.79], [-4.79, 8.66, 45.85], [-3.79, 7.66, 45.26], [-3.82, 7.68, 43.72], [-4.64, 4.62, 43.72], [-1.59, 5.46, 43.66], [-1.61, 5.48, 42.12], [-3.01, 5.11, 41.59], [-1.24, 6.89, 41.6], [-5.8, 5.77, 41.55], [-3.79, 7.66, 41.02], [-4.65, 4.63, 39.25], [-5.43, 7.17, 38.67], [-7.2, 5.4, 38.68], [-2.64, 6.52, 38.71], [-1.63, 5.5, 38.14], [-6.85, 6.82, 36.61], [-3.79, 7.66, 36.56], [-4.63, 4.6, 36.51], [-4.64, 4.62, 34.98], [-6.05, 4.24, 34.45], [-4.28, 6.02, 34.45], [-3.63, 3.6, 34.41], [-6.82, 6.79, 33.87], [-3.79, 7.66, 32.1], [-3.27, 5.01, 31.51], [-1.14, 7.14, 31.51], [-5.69, 5.66, 31.57], [-4.68, 4.65, 30.99], [-4.71, 4.68, 29.45], [-6.88, 6.84, 29.42], [-3.77, 7.65, 29.41], [-3.82, 7.69, 27.88], [-5.23, 7.33, 27.35], [-7.36, 5.19, 27.34], [-2.83, 6.7, 27.24], [-4.77, 4.74, 26.83], [-0.29, 0.26, 46.29], [-1.08, 2.82, 45.78], [1.05, 4.96, 45.79], [-3.49, 3.46, 45.85], [-2.49, 2.46, 45.26], [-2.52, 2.48, 43.72], [0.56, 3.32, 43.72], [-0.29, 0.26, 43.66], [-0.31, 0.28, 42.12], [2.19, 3.81, 41.59], [0.06, 1.69, 41.6], [-0.6, 4.47, 41.55], [-2.49, 2.46, 41.02], [0.55, 3.33, 39.25], [-0.23, 5.87, 38.67], [-2.0, 4.1, 38.68], [-1.34, 1.32, 38.71], [-0.33, 0.3, 38.14], [-1.65, 5.52, 36.61], [-2.49, 2.46, 36.56], [0.57, 3.3, 36.51], [0.56, 3.32, 34.98], [-0.84, 2.94, 34.45], [0.92, 4.72, 34.45], [1.57, 2.3, 34.41], [-1.62, 5.49, 33.87], [-2.49, 2.46, 32.1], [1.93, 3.72, 31.54], [0.16, 1.94, 31.54], [-0.49, 4.36, 31.56], [0.53, 3.34, 31.01], [0.53, 3.35, 29.47], [-1.63, 5.5, 29.34], [-2.47, 2.45, 29.31], [-2.5, 2.47, 27.76], [-0.0, 6.0, 27.23], [-2.13, 3.87, 27.22], [-1.48, 1.45, 27.2], [0.54, 3.33, 26.86]], "largest_force_eV_per_A": 0.049}, "notes_on_the_results": {"warnings": ["In the slab of Ba₃P₂O₈, the elements' potentials have shifted from the bulk's by amounts that differ by 0.27 eV, and their mean places its edges."]}, "run_times": ["structure search with the learned potential PET-MAD and D3 (187 atoms): 474 s on 16 vCPUs (AMD EPYC).", "r²SCAN+rVV10 potentials and edges of a bulk crystal in our DFT code, 2 runs (2 to 13 atoms): 4 to 5 s each on 16 vCPUs (AMD EPYC).", "HSE06 band edges of a bulk crystal in our DFT code, 2 runs (2 to 13 atoms): 5 to 21 s each on 16 vCPUs (AMD EPYC, Intel Xeon).", "r²SCAN+rVV10 relaxation of a slab in our DFT code, 3 runs (70 to 187 atoms): 69 to 763 s each on 16 vCPUs (AMD EPYC).", "r²SCAN+rVV10 single point of a slab in our DFT code, 3 runs (70 to 187 atoms): 27 to 204 s each on 16 vCPUs (AMD EPYC)."]}